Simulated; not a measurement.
{"formula": "AuGeP", "space_group": "C2", "property": "infrared spectrum", "method": {"name": "r²SCAN, from the harmonic vibrations at Γ and the Born charges", "program": "dft", "known_error": "In our tests of r²SCAN on 200 measured infrared and Raman lines of 41 crystals, half of the frequencies were within 1.6% and nine in ten within 7%, soft ones worst, but no intensity was compared with a measurement."}, "notes": ["By symmetry, the optical modes are 8A + 7B, seen in both Raman and infrared spectra.", "Only a few kinds of bond are examined in naming a mode's motion, so it may also stretch others.", "The lines are at their harmonic, transverse frequencies. Stability away from Γ wasn't calculated. Intensities are areas, averaged over directions and for a mole of the formula as it's written. A relative one has the largest as 100. Brackets give the direction of the field that is absorbed. Only the main shares of the kinetic energy are given.", "The values leave out spin–orbit coupling."], "caution": "The crystal's structure or ground state is in some doubt; see the notes after the results.", "structure": {"cell": {"a": 7.347, "b": 6.091, "c": 6.162, "beta": 119.51}, "sites": [["Au", "4c", 0.2456, 0, 0.2577], ["Ge", "4c", 0.1901, 0.381, 0.0845], ["P", "4c", 0.1723, 0.1295, 0.579]], "relaxed_in": "r²SCAN", "starting_structure": "a guess, made by putting other elements into another crystal's structure, and relaxing or resizing it with learned potentials"}, "values": {"infrared_active_lines": 15, "strongest_line_cm-1": 193, "its_intensity_km_per_mol": 44.3, "total_intensity_km_per_mol": 210, "highest_polar_longitudinal_frequency_cm-1": 431, "lines": [{"frequency_cm-1": 77, "symmetry": "A (∥ b)", "relative_intensity": 24, "raman_active": true, "kinetic_energy": "Au 97%"}, {"frequency_cm-1": 100, "symmetry": "B (⊥ b)", "relative_intensity": 27, "raman_active": true, "kinetic_energy": "Au 63%, Ge 36%"}, {"frequency_cm-1": 116, "symmetry": "A (∥ b)", "relative_intensity": 3, "raman_active": true, "kinetic_energy": "Au 87%"}, {"frequency_cm-1": 126, "symmetry": "B (⊥ b)", "relative_intensity": 23, "raman_active": true, "kinetic_energy": "Ge 50%, Au 45%"}, {"frequency_cm-1": 171, "symmetry": "B (⊥ b)", "relative_intensity": 69, "raman_active": true, "kinetic_energy": "Ge 45%, P 38%, Au 17%"}, {"frequency_cm-1": 193, "symmetry": "A (∥ b)", "relative_intensity": 100, "raman_active": true, "kinetic_energy": "Ge 62%, Au 31%"}, {"frequency_cm-1": 220, "symmetry": "B (⊥ b)", "relative_intensity": 14, "raman_active": true, "kinetic_energy": "P 53%, Ge 25%, Au 21%"}, {"frequency_cm-1": 220, "symmetry": "A (∥ b)", "relative_intensity": 28, "raman_active": true, "kinetic_energy": "Ge 87%"}, {"frequency_cm-1": 247, "symmetry": "B (⊥ b)", "relative_intensity": 24, "raman_active": true, "kinetic_energy": "Ge 76%, Au 20%"}, {"frequency_cm-1": 259, "symmetry": "A (∥ b)", "relative_intensity": 3, "raman_active": true, "kinetic_energy": "Ge 97%"}, {"frequency_cm-1": 325, "symmetry": "A (∥ b)", "relative_intensity": 63, "raman_active": true, "kinetic_energy": "P 84%"}, {"frequency_cm-1": 350, "symmetry": "B (⊥ b)", "relative_intensity": 57, "raman_active": true, "kinetic_energy": "P 85%"}, {"frequency_cm-1": 382, "symmetry": "A (∥ b)", "relative_intensity": 4, "raman_active": true, "kinetic_energy": "P 90%", "motion": "stretches Ge–P"}, {"frequency_cm-1": 385, "symmetry": "B (⊥ b)", "relative_intensity": 24, "raman_active": true, "kinetic_energy": "P 92%", "motion": "stretches Ge–P"}, {"frequency_cm-1": 431, "symmetry": "A (∥ b)", "relative_intensity": 11, "raman_active": true, "kinetic_energy": "P 99%", "motion": "stretches P–P"}]}, "ground_state": {"method": "r²SCAN", "program": "dft", "energy_above_hull_meV_per_atom": 35, "magnetic_order": "none"}, "notes_on_the_results": {"notes": ["The Born charges, as means over directions and each element's atoms, are −1.21 for Au, 1.52 for Ge and −0.31 for P. A line's dipole needn't follow from the mean Born charges, since their principal values run from −1.89 to −0.55 for Au, from 0.83 to 2.37 for Ge and from −1.42 to 0.41 for P.", "The remaining notes are on the crystal's structure and ground state.", "The crystal lies 35 meV per atom above another structure of this formula, one from our own calculations in space group Cc.", "In r²SCAN, a gap as narrow as this crystal's is often half the real one, or less."]}, "run_times": {"this_property": ["r²SCAN DFPT Γ-point phonons, permittivity and Born charges with their ground state (6 atoms, 175 k-points, 972-point k-mesh for the density and further k-points of its own for the field's response): 2.9 min on 16 vCPUs (AMD EPYC)."]}}